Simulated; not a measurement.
{"material": "P6/mmm YGa₂(0001) on I-42d CuBS₂(103)", "family": "metals on semiconductors and insulators", "design": {"substrate": "CuBS2", "film": "YGa2", "fit": 1}, "method": "One abrupt interface between two stoichiometric slabs in vacuum, at 0 K, with the film strained to the substrate. Indices are on the axes of each space group's standard setting. Each crystal was relaxed beforehand in r²SCAN+rVV10 in VASP. The learned potential PET-MAD ranked its faces and endings, and with D3 chose the arrangement, and but for magnetic metals and some other magnets set the film's thinning and inner displacements and each slab's far face, which DFT holds as they are. r²SCAN+rVV10 in our DFT code (PAW, 480 eV, dipole correction) relaxed up to 6 Å on each side of the interface, and the same atoms of each slab alone, for up to three pairs of endings. The values are those of the pair with the highest work of separation less the cost of its two cuts, which is the potential's less what the bare slabs gain in DFT. Band edges are those of the unstrained bulk crystals in HSE06, plus any spin–orbit shift from r²SCAN in VASP, lined up by the atoms' potentials in each slab's middle, and followed to the interface along any field there.", "check_against_measurements": {"summary": "The barriers were compared with published measurements on 249 pairs, whatever face was measured and with a pair's two barriers related by its measured gap, and were 0.45 eV off for electrons and 0.53 for holes (root mean square), with the largest misses on wide gaps. Their differences between two substrates under one metal beat predicting none, though for electrons only narrowly without the gaps of over 5 eV, but those between two metals on one substrate didn't: they were 0.44 eV off against 0.38, though 70% of those measured at 0.2 eV or more had the right sign. The works were compared with those of 62 pairs, mostly from liquid drops on ceramics or glass and then raised by 28% (the median by which the solid metals' calculated surface energies exceed their liquids' measured surface tensions), and were 0.76 J/m² too high on average, most of all on nitrides, SiC and diamond, and their differences were worse than predicting none (1.04 against 0.54 J/m²). The dipole is unchecked. Where two metals' barriers were calculated to differ by 0.65 eV or more, the measured difference was typically a third of that, so a ranking of metals is the calculation's, and may not hold in real contacts. The 25 electron barriers that were calculated at 0.6 eV or less, with 1.5 eV or more for holes, were 0.5 eV too low on average. About a fifth of the library was added after this comparison: most of its magnets, ordered alloys and semimetals, every crystal of over 24 atoms, and those with Pr, Nd or a noble gas. Eleven electron barriers with those metals, seven of them Cr's, were then 0.77 eV off, or 0.43 without Cr on BN, which was 2.2 eV too low. Three more were stopped unfinished.", "properties": {"electron barrier": {"bar": "missed, with an error in a change of substrate of 0.63 eV, against a bar of 0.40 and 1.31 for predicting no change", "least_change_taken_as_resolved": "0.65 eV"}, "hole barrier": {"bar": "missed, with an error in a change of substrate of 0.80 eV, against a bar of 0.40 and 1.71 for predicting no change", "least_change_taken_as_resolved": "0.8 eV"}}, "failed": {"a barrier's change between two metals on one substrate": "an error of 0.44 eV, against a bar of 0.40 and 0.38 for predicting no change", "work of separation": "an error in a change of 1.04 J/m², against a bar of 0.45 and 0.54 for predicting no change"}}, "known_limit": "Against measurements of liquid metals on crystals with a gap, this method's works of separation did worse than predicting no change. They are those of ideal, clean faces, and can be many times the measured ones, above all on diamond, SiC and nitrides. Our DFT code often warns that a k-mesh, which is shifted off Γ, lacks the crystal's symmetry. For 107 bulk crystals with that warning, the HSE06 gaps were within 0.1 eV of VASP's. Its effect on the slabs is untested.", "warnings": ["Nothing tests how far the two crystals would react in time, or whether this interface could be grown. Other faces, endings or oxygen contents can give very different values."], "caution": "Some of these results are doubtful; see the notes after them.", "substrate": {"formula": "CuBS2", "space_group": "I-42d", "lattice_lengths_A": [4.974, 4.974, 9.012], "face": "(103)", "cells_in_the_ending": 1, "outer_planes_before_relaxing": "Cu, S at 0.3 Å, CuS at 0.7 Å, B at 1.3 Å", "on_the_relaxed_bare_face": "each element's outermost atom lies at a depth of 0.0 Å for S, 0.3 Å for Cu and 1.5 Å for B", "hse06_gap_eV": 2.74, "r2scan_rvv10_gap_without_spin_orbit_coupling_eV": 1.91, "spin_orbit_coupling_included": true, "bare_ionisation_energy_eV": 6.07, "bare_electron_affinity_eV": 3.34}, "film": {"formula": "YGa2", "space_group": "P6/mmm", "lattice_lengths_A": [4.164, 4.164, 4.111], "face": "(0001)", "cells_in_the_ending": 1, "outer_planes_before_relaxing": "Y, Ga₂ at 2.1 Å", "on_the_relaxed_bare_face": "each element's outermost atom lies at a depth of 0.0 Å for Y and 1.7 Å for Ga", "note": "The lattice lengths are the unstrained crystal's, and the bare levels the strained film's.", "bare_work_function_eV": 3.25}, "fit": "8 cells of YGa₂(0001) on 3 of CuBS₂(103), with [14-50] along [3-3-1], in 130.1 Å² and 240 atoms; the film is strained by +4.7% and +3.5% in the plane and −5.6% along its normal", "values": {"electron_barrier_eV": 1.16, "hole_barrier_eV": 1.58, "work_of_separation_J_per_m2": 2.16, "shortest_distance_across_A": 2.42, "interface_dipole_eV": -1.25}, "standard_errors": {}, "definitions": {"electron_barrier_eV": "The substrate's conduction edge less the Fermi level.", "hole_barrier_eV": "The Fermi level less the substrate's valence edge.", "work_of_separation_J_per_m2": "The energy to part the interface into two relaxed slabs, with the film still strained.", "shortest_distance_across_A": "The shortest distance between an atom of the substrate and one of the film.", "interface_dipole_eV": "How far joining raises the film's levels against the substrate's, from where a common vacuum level puts them."}, "search": ["the learned potential PET-MAD, with D3's dispersion, relaxed 32 placings of 4 pairs of endings, and has a work of separation of 2.30 J/m² for this one", "CuBS₂ ends, before relaxing and in one cell of its face, in Cu, S at 0.3 Å, CuS at 0.7 Å, B at 1.3 Å", "YGa₂ ends, before relaxing and in one cell of its face, in Y, Ga₂ at 2.1 Å"], "other_endings": ["in the same DFT with CuBS₂ ending in S, B at 0.5 Å, S at 0.8 Å, B at 1.1 Å, which ranks 0.27 J/m² behind: electron barrier 1.00 eV, hole barrier 1.73 eV, dipole −1.89 eV and work of separation 1.89 J/m², with a bare ionisation energy of 6.87 eV for CuBS₂ and Y–B nearest across (its joined cell's furthest atom, of B, moved 0.91 Å; less sure, for the start of a reaction or of mixing)", "in the same DFT with YGa₂ ending in Ga₂, Y at 2.1 Å, which ranks 1.33 J/m² behind: electron barrier 1.06 eV, hole barrier 1.68 eV, dipole −0.38 eV and work of separation 0.81 J/m², with a bare work function of 4.02 eV for YGa₂ and Ga–S nearest across (its joined cell's furthest atom, of B, moved 0.59 Å)"], "bonding": "shortest distance across 2.42 Å (Ga–Cu, the film's atom first); contacts within 1.17 times their covalent radii and 0.7 Å of both atoms' shortest: Ga–Cu 2.3 per nm² at 2.42–2.90 Å, Y–S 13.1 per nm² at 2.52–3.18 Å, Y–Cu 10.8 per nm² at 2.72–3.21 Å, Y–B 3.8 per nm² at 2.81–3.17 Å", "structure": {"cell_A": [[-7.462, -8.717, 0.0], [7.462, -8.717, 0.0], [0.0, 0.0, 43.2]], "symbols": "S B S B S Cu S Cu S B S B S Cu S Cu S B S B S Cu S Cu S B S B S Cu S Cu S B S B S Cu S Cu S B S B S Cu S Cu S B S B S Cu S Cu S B S B S Cu S Cu S B S B S Cu S Cu S B S B S Cu S Cu S B S B S Cu S Cu S B S B S Cu S Cu S B S B S Cu S Cu S B S B S Cu S Cu S B S B S Cu S Cu S B S B S Cu S Cu S B S B S Cu S Cu S B S B S Cu S Cu S B S B S Cu S Cu S B S B S Cu S Cu S B S B S Cu S Cu Ga Ga Y Ga Ga Y Ga Ga Y Ga Ga Y Ga Ga Y Ga Ga Y Ga Ga Y Ga Ga Y Ga Ga Y Ga Ga Y Ga Ga Y Ga Ga Y Ga Ga Y Ga Ga Y Ga Ga Y Ga Ga Y Ga Ga Y Ga Ga Y Ga Ga Y Ga Ga Y Ga Ga Y Ga Ga Y Ga Ga Y Ga Ga Y", "substrate_atoms": 168, "positions_from_the_learned_potential_A": [[-1.27, -5.71, 7.32], [-2.07, -6.87, 8.33], [-1.54, -8.67, 8.12], [0.24, -1.33, 9.15], [3.72, -11.62, 9.03], [-0.12, -4.82, 9.05], [1.53, -6.44, 9.56], [-0.06, -8.04, 9.81], [6.12, -9.93, 10.04], [4.96, -11.48, 10.51], [-1.48, -4.35, 10.81], [-2.52, -5.97, 11.18], [-1.26, -7.39, 11.61], [0.01, -0.58, 11.74], [3.99, -10.95, 12.12], [-0.02, -3.86, 12.44], [1.23, -5.72, 12.64], [0.0, -7.15, 13.08], [5.96, -8.8, 13.4], [4.97, -10.44, 13.72], [-1.24, -3.15, 14.18], [-2.49, -5.02, 14.36], [-0.98, -6.67, 14.68], [-2.49, -8.32, 15.01], [3.73, -10.19, 15.19], [0.0, -2.89, 15.65], [0.98, -4.54, 15.97], [0.0, -6.19, 16.29], [1.24, -7.61, 16.75], [4.97, -9.48, 16.93], [-0.98, -2.41, 17.26], [-2.49, -4.06, 17.58], [-1.24, -5.93, 17.76], [-2.49, -7.35, 18.22], [3.47, -9.0, 18.54], [0.0, -1.93, 18.86], [3.73, -12.07, 19.32], [-0.0, -5.22, 19.51], [1.52, -6.84, 19.87], [0.07, -8.56, 20.08], [-1.24, -1.66, 20.33], [-2.47, -3.08, 20.77], [-1.45, -4.71, 21.12], [-2.41, -6.4, 21.31], [-1.21, -7.86, 21.76], [-0.04, -0.95, 22.07], [3.98, -11.33, 22.36], [0.01, -4.28, 22.88], [1.22, -6.17, 23.06], [-0.08, -7.65, 23.31], [5.86, -9.24, 23.74], [4.78, -10.89, 24.04], [-1.34, -3.49, 24.69], [-1.91, -5.47, 23.9], [-1.13, -7.34, 24.94], [-5.06, -9.29, 25.76], [3.7, -5.71, 7.32], [2.9, -6.87, 8.33], [3.44, -8.67, 8.12], [-2.25, -10.05, 9.15], [1.23, -2.9, 9.03], [-2.6, -13.54, 9.05], [-0.95, -15.16, 9.56], [4.92, -8.04, 9.81], [-3.83, -9.93, 10.04], [-4.99, -11.48, 10.51], [3.49, -4.35, 10.81], [2.46, -5.97, 11.18], [3.72, -7.39, 11.61], [-2.48, -9.3, 11.74], [1.51, -2.23, 12.12], [-2.5, -12.57, 12.44], [-1.25, -14.44, 12.64], [4.97, -7.15, 13.08], [-3.99, -8.8, 13.4], [-4.97, -10.44, 13.72], [-3.73, -11.87, 14.18], [2.49, -5.02, 14.36], [3.99, -6.67, 14.68], [2.49, -8.32, 15.01], [1.24, -1.47, 15.19], [-2.49, -11.61, 15.65], [-1.51, -13.26, 15.97], [4.97, -6.19, 16.29], [6.22, -7.61, 16.75], [-4.97, -9.48, 16.93], [-3.47, -11.13, 17.26], [2.49, -4.06, 17.58], [3.73, -5.93, 17.76], [2.49, -7.35, 18.22], [-6.48, -9.0, 18.54], [-2.49, -10.65, 18.86], [1.24, -3.35, 19.32], [-2.49, -13.94, 19.51], [-0.99, -15.59, 19.87], [4.97, -8.51, 20.13], [-3.74, -10.4, 20.34], [2.48, -3.1, 20.78], [3.48, -4.73, 21.21], [2.49, -6.37, 21.48], [3.73, -7.8, 21.87], [-2.42, -9.72, 22.04], [1.45, -2.62, 22.37], [-2.57, -12.96, 22.97], [-1.25, -14.86, 23.05], [4.88, -7.55, 23.37], [-3.91, -9.2, 23.63], [-5.16, -10.67, 23.96], [-3.96, -12.1, 24.69], [2.31, -5.4, 25.16], [3.91, -7.22, 25.0], [3.22, -11.27, 25.42], [1.22, -14.42, 7.32], [0.41, -15.59, 8.33], [-6.51, -8.67, 8.12], [2.72, -10.05, 9.15], [-1.26, -11.62, 9.03], [2.37, -13.54, 9.05], [-3.44, -6.44, 9.56], [-5.03, -8.04, 9.81], [1.14, -9.93, 10.04], [-0.01, -11.48, 10.51], [1.0, -13.06, 10.81], [-0.03, -14.68, 11.18], [-6.23, -7.39, 11.61], [2.49, -9.3, 11.74], [-0.98, -10.95, 12.12], [2.47, -12.57, 12.44], [-3.74, -5.72, 12.64], [-4.97, -7.15, 13.08], [0.98, -8.8, 13.4], [-0.0, -10.44, 13.72], [1.24, -11.87, 14.18], [-0.0, -13.74, 14.36], [1.51, -15.39, 14.68], [0.0, -17.03, 15.01], [-1.24, -10.19, 15.19], [2.49, -11.61, 15.65], [3.47, -13.26, 15.97], [-4.97, -6.19, 16.29], [-3.73, -7.61, 16.75], [0.0, -9.48, 16.93], [1.51, -11.13, 17.26], [-0.0, -12.77, 17.58], [1.24, -14.65, 17.76], [-0.0, -16.07, 18.22], [-1.51, -9.0, 18.54], [2.49, -10.65, 18.86], [-1.24, -12.07, 19.32], [2.49, -13.94, 19.51], [-3.45, -6.87, 19.78], [-4.97, -8.52, 20.13], [1.24, -10.43, 20.36], [-0.04, -11.82, 20.8], [0.93, -13.47, 21.09], [-0.02, -15.09, 21.46], [-6.21, -7.81, 21.88], [2.49, -9.66, 22.08], [-1.0, -11.37, 22.47], [2.54, -13.01, 22.54], [-3.66, -6.12, 22.71], [-4.86, -7.5, 23.24], [1.0, -9.22, 23.72], [0.01, -10.86, 24.03], [1.35, -12.22, 24.29], [0.03, -14.15, 24.87], [-5.41, -6.77, 24.86], [0.42, -0.88, 24.64], [-0.36, -9.62, 35.88], [2.13, -9.62, 35.88], [0.89, -11.8, 34.22], [-0.35, -9.62, 32.24], [2.14, -9.62, 32.26], [0.93, -11.7, 30.37], [-0.36, -9.53, 28.24], [2.18, -9.62, 28.39], [0.65, -11.9, 26.7], [-4.09, -7.44, 35.88], [-1.6, -7.44, 35.88], [-2.84, -9.62, 34.22], [-4.08, -7.44, 32.24], [-1.59, -7.44, 32.26], [-2.82, -9.61, 30.32], [-4.02, -7.44, 28.39], [-1.59, -7.41, 28.59], [-2.19, -9.98, 25.76], [3.37, -7.44, 35.88], [5.86, -7.44, 35.88], [4.62, -9.62, 34.22], [3.38, -7.44, 32.24], [5.87, -7.44, 32.26], [4.59, -9.67, 30.36], [3.35, -7.44, 28.69], [5.81, -7.43, 28.54], [4.92, -9.42, 26.39], [-0.36, -5.26, 35.88], [2.13, -5.26, 35.88], [0.89, -7.44, 34.22], [-0.35, -5.26, 32.24], [2.14, -5.26, 32.26], [0.85, -7.4, 30.3], [-0.38, -5.26, 28.23], [2.14, -5.33, 27.9], [1.22, -7.81, 26.18], [3.37, -11.8, 35.88], [-1.6, -3.08, 35.88], [-2.84, -5.26, 34.22], [3.38, -11.8, 32.24], [-1.59, -3.08, 32.26], [-2.8, -5.23, 30.38], [3.39, -11.76, 27.98], [-1.62, -3.1, 28.59], [-2.9, -5.29, 26.48], [-4.09, -11.8, 35.88], [-1.6, -11.8, 35.88], [-2.84, -13.98, 34.22], [-4.08, -11.8, 32.24], [-1.59, -11.8, 32.26], [-2.9, -13.97, 30.38], [-4.12, -11.86, 28.69], [-1.68, -11.73, 28.37], [-2.54, -13.93, 26.5], [-0.36, -0.9, 35.88], [-5.33, -9.62, 35.88], [0.89, -3.08, 34.22], [-0.35, -0.9, 32.24], [-5.32, -9.62, 32.26], [0.87, -3.14, 30.3], [-0.33, -0.97, 28.43], [-5.2, -9.66, 28.17], [0.92, -3.06, 26.32], [-0.36, -13.98, 35.88], [2.13, -13.98, 35.88], [0.89, -16.15, 34.22], [-0.35, -13.97, 32.24], [2.14, -13.98, 32.26], [0.94, -16.24, 30.41], [-0.37, -13.93, 28.76], [2.18, -13.95, 28.63], [0.72, -16.06, 26.93]], "relaxed_positions_A": [[-1.27, -5.71, 7.32], [-2.07, -6.87, 8.33], [-1.54, -8.67, 8.12], [0.24, -1.33, 9.15], [3.72, -11.62, 9.03], [-0.12, -4.82, 9.05], [1.53, -6.44, 9.56], [-0.06, -8.04, 9.81], [6.12, -9.93, 10.04], [4.96, -11.48, 10.51], [-1.48, -4.35, 10.81], [-2.52, -5.97, 11.18], [-1.26, -7.39, 11.61], [0.01, -0.58, 11.74], [3.99, -10.95, 12.12], [-0.02, -3.86, 12.44], [1.23, -5.72, 12.64], [0.0, -7.15, 13.08], [5.96, -8.8, 13.4], [4.97, -10.44, 13.72], [-1.24, -3.15, 14.18], [-2.49, -5.02, 14.36], [-0.98, -6.67, 14.68], [-2.49, -8.32, 15.01], [3.73, -10.19, 15.19], [0.0, -2.89, 15.65], [0.98, -4.54, 15.97], [0.0, -6.19, 16.29], [1.24, -7.61, 16.75], [4.97, -9.48, 16.93], [-0.98, -2.41, 17.26], [-2.49, -4.06, 17.58], [-1.24, -5.93, 17.76], [-2.49, -7.35, 18.22], [3.47, -9.0, 18.54], [0.0, -1.93, 18.86], [3.73, -12.07, 19.32], [0.0, -5.22, 19.51], [1.52, -6.84, 19.86], [0.08, -8.54, 20.08], [-1.25, -1.65, 20.32], [-2.47, -3.07, 20.78], [-1.44, -4.71, 21.11], [-2.4, -6.39, 21.3], [-1.2, -7.85, 21.76], [-0.04, -0.93, 22.09], [3.98, -11.31, 22.35], [-0.0, -4.24, 22.91], [1.21, -6.14, 23.06], [-0.09, -7.65, 23.32], [5.86, -9.25, 23.73], [4.78, -10.9, 24.04], [-1.32, -3.47, 24.68], [-1.9, -5.47, 23.98], [-1.14, -7.39, 24.93], [-5.06, -9.43, 25.83], [3.7, -5.71, 7.32], [2.9, -6.87, 8.33], [3.44, -8.67, 8.12], [-2.25, -10.05, 9.15], [1.23, -2.9, 9.03], [-2.6, -13.54, 9.05], [-0.95, -15.16, 9.56], [4.92, -8.04, 9.81], [-3.83, -9.93, 10.04], [-4.99, -11.48, 10.51], [3.49, -4.35, 10.81], [2.46, -5.97, 11.18], [3.72, -7.39, 11.61], [-2.48, -9.3, 11.74], [1.51, -2.23, 12.12], [-2.5, -12.57, 12.44], [-1.25, -14.44, 12.64], [4.97, -7.15, 13.08], [-3.99, -8.8, 13.4], [-4.97, -10.44, 13.72], [-3.73, -11.87, 14.18], [2.49, -5.02, 14.36], [3.99, -6.67, 14.68], [2.49, -8.32, 15.01], [1.24, -1.47, 15.19], [-2.49, -11.61, 15.65], [-1.51, -13.26, 15.97], [4.97, -6.19, 16.29], [6.22, -7.61, 16.75], [-4.97, -9.48, 16.93], [-3.47, -11.13, 17.26], [2.49, -4.06, 17.58], [3.73, -5.93, 17.76], [2.49, -7.35, 18.22], [-6.48, -9.0, 18.54], [-2.49, -10.65, 18.86], [1.24, -3.35, 19.32], [-2.49, -13.94, 19.51], [-0.99, -15.58, 19.86], [4.97, -8.5, 20.13], [-3.74, -10.38, 20.34], [2.48, -3.09, 20.79], [3.49, -4.72, 21.2], [2.49, -6.36, 21.5], [3.73, -7.79, 21.87], [-2.45, -9.69, 22.07], [1.45, -2.59, 22.36], [-2.59, -12.95, 22.99], [-1.25, -14.85, 23.06], [4.89, -7.55, 23.38], [-3.93, -9.17, 23.66], [-5.16, -10.66, 23.94], [-3.95, -12.03, 24.7], [2.4, -5.38, 25.05], [3.92, -7.22, 24.99], [3.23, -11.35, 25.41], [1.22, -14.42, 7.32], [0.41, -15.59, 8.33], [-6.51, -8.67, 8.12], [2.72, -10.05, 9.15], [-1.26, -11.62, 9.03], [2.37, -13.54, 9.05], [-3.44, -6.44, 9.56], [-5.03, -8.04, 9.81], [1.14, -9.93, 10.04], [-0.01, -11.48, 10.51], [1.0, -13.06, 10.81], [-0.03, -14.68, 11.18], [-6.23, -7.39, 11.61], [2.49, -9.3, 11.74], [-0.98, -10.95, 12.12], [2.47, -12.57, 12.44], [-3.74, -5.72, 12.64], [-4.97, -7.15, 13.08], [0.98, -8.8, 13.4], [0.0, -10.44, 13.72], [1.24, -11.87, 14.18], [0.0, -13.74, 14.36], [1.51, -15.39, 14.68], [0.0, -17.03, 15.01], [-1.24, -10.19, 15.19], [2.49, -11.61, 15.65], [3.47, -13.26, 15.97], [-4.97, -6.19, 16.29], [-3.73, -7.61, 16.75], [0.0, -9.48, 16.93], [1.51, -11.13, 17.26], [0.0, -12.77, 17.58], [1.24, -14.65, 17.76], [0.0, -16.07, 18.22], [-1.51, -9.0, 18.54], [2.49, -10.65, 18.86], [-1.24, -12.07, 19.32], [2.49, -13.94, 19.51], [-3.46, -6.86, 19.78], [-4.99, -8.5, 20.16], [1.24, -10.4, 20.36], [-0.05, -11.81, 20.83], [0.94, -13.46, 21.1], [-0.03, -15.08, 21.49], [-6.2, -7.77, 21.93], [2.47, -9.65, 22.1], [-1.02, -11.34, 22.48], [2.53, -12.99, 22.59], [-3.61, -6.09, 22.71], [-4.82, -7.45, 23.3], [0.99, -9.19, 23.72], [-0.05, -10.82, 24.09], [1.32, -12.17, 24.3], [-0.0, -14.12, 24.88], [-5.29, -6.61, 24.9], [0.42, -1.02, 24.58], [-0.35, -9.67, 35.87], [2.14, -9.67, 35.87], [0.9, -11.85, 34.21], [-0.35, -9.67, 32.24], [2.14, -9.67, 32.25], [0.94, -11.73, 30.38], [-0.31, -9.57, 28.29], [2.21, -9.66, 28.28], [0.65, -11.94, 26.72], [-4.09, -7.49, 35.87], [-1.59, -7.49, 35.87], [-2.84, -9.67, 34.21], [-4.08, -7.49, 32.24], [-1.59, -7.49, 32.25], [-2.81, -9.65, 30.37], [-4.06, -7.5, 28.58], [-1.61, -7.47, 28.45], [-2.18, -9.94, 25.9], [3.38, -7.49, 35.87], [5.87, -7.49, 35.87], [4.63, -9.67, 34.21], [3.38, -7.49, 32.24], [5.87, -7.49, 32.25], [4.62, -9.71, 30.37], [3.36, -7.47, 28.71], [5.81, -7.48, 28.52], [4.86, -9.43, 26.43], [-0.35, -5.31, 35.87], [2.14, -5.31, 35.87], [0.9, -7.49, 34.21], [-0.35, -5.31, 32.24], [2.14, -5.31, 32.25], [0.84, -7.45, 30.32], [-0.37, -5.32, 28.22], [2.16, -5.35, 27.94], [1.2, -7.75, 26.21], [3.38, -11.85, 35.87], [-1.59, -3.13, 35.87], [-2.84, -5.31, 34.21], [3.38, -11.85, 32.24], [-1.59, -3.13, 32.25], [-2.8, -5.3, 30.39], [3.42, -11.83, 28.02], [-1.6, -3.18, 28.61], [-3.07, -5.44, 26.47], [-4.09, -11.85, 35.87], [-1.59, -11.85, 35.87], [-2.84, -14.03, 34.21], [-4.08, -11.85, 32.24], [-1.59, -11.85, 32.25], [-2.89, -14.01, 30.42], [-4.1, -11.89, 28.71], [-1.66, -11.76, 28.39], [-2.52, -13.98, 26.57], [-0.35, -0.95, 35.87], [-5.32, -9.67, 35.87], [0.9, -3.13, 34.21], [-0.35, -0.95, 32.24], [-5.32, -9.67, 32.25], [0.88, -3.17, 30.33], [-0.33, -1.03, 28.4], [-5.22, -9.69, 28.23], [0.9, -3.13, 26.38], [-0.35, -14.03, 35.87], [2.14, -14.03, 35.87], [0.9, -16.21, 34.21], [-0.35, -14.03, 32.24], [2.14, -14.03, 32.25], [0.93, -16.31, 30.42], [-0.36, -14.0, 28.86], [2.16, -14.02, 28.55], [0.68, -16.1, 26.85]], "largest_force_eV_per_A": 0.07}, "notes_on_the_results": {"warnings": ["The joined cell has rearranged, moving an atom of Cu in CuBS₂ by 2.7 Å, and another search could end elsewhere.", "The crystals have begun to react or mix, and the values include that. These atoms have lost at least half of their shortest bonds to their own crystal, and are bonded to the other: 2 Cu of CuBS₂ (from S to Ga)."]}, "run_times": ["structure search with the learned potential PET-MAD and D3 (240 atoms): 716 s on 16 vCPUs (AMD EPYC).", "r²SCAN+rVV10 potentials and edges of a bulk crystal in our DFT code (8 atoms): 5 s on 16 vCPUs (AMD EPYC).", "HSE06 band edges of a bulk crystal in our DFT code (8 atoms): 9 s on 16 vCPUs (AMD EPYC).", "r²SCAN+rVV10 relaxation of a slab in our DFT code, 5 runs (168 to 240 atoms): 135 to 2,272 s each on 16 vCPUs (AMD EPYC, Intel Xeon).", "r²SCAN+rVV10 single point of a slab in our DFT code, 3 runs (240 atoms): 512 to 797 s each on 60 vCPUs (AMD EPYC, Intel Xeon).", "r²SCAN+rVV10 single point of a slab in our DFT code, 2 runs (168 atoms): 286 to 345 s each on 16 vCPUs (AMD EPYC).", "r²SCAN+rVV10 relaxation of a slab in our DFT code, 2 runs (72 atoms): 392 to 921 s each on 16 vCPUs (Intel Xeon).", "r²SCAN+rVV10 single point of a slab in our DFT code, 2 runs (72 atoms): 285 to 360 s each on 16 vCPUs (AMD EPYC)."]}